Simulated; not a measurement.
{"formula": "CaPtF5", "space_group": "C2/c", "property": "a calculation that gave no result", "of": {"calculation": "a fit to the energies of spin orders", "settings": {"transition": "Néel"}}, "method": {"name": "a fit to the energies of spin orders, for the crystal as relaxed in r²SCAN", "program": "The DFT code for the ground state"}, "notes": ["The remaining notes are on the crystal's structure and ground state.", "With spin–orbit coupling a gap in r²SCAN is usually too narrow, so it needn't be nearer the real one than the gap without.", "The magnetic orders were compared without spin–orbit coupling, which is strong on Pt, and can change which is lowest.", "r²SCAN can choose the wrong magnetic order, or give one to a crystal that really has none."], "caution": "Some of these results are doubtful; see the notes after them.", "structure": {"cell": {"a": 9.304, "b": 6.436, "c": 8.348, "beta": 116.82}, "sites": [["Ca", "4e", 0, 0.4642, 0.25], ["Pt", "4a", 0, 0, 0], ["F", "4e", 0, 0.1101, 0.25], ["F", "8f", 0.0039, 0.3063, 0.971], ["F", "8f", 0.2362, 0.0074, 0.62]], "relaxed_in": "r²SCAN", "starting_structure": "a guess, made by putting other elements into another crystal's structure, and relaxing or resizing it with learned potentials"}, "ground_state": {"method": "r²SCAN", "program": "dft", "energy_above_hull_meV_per_atom": 106, "magnetic_order": "antiferromagnetic"}, "notes_on_the_results": {"notes": ["Those differ slightly, which adds to the error of any difference between the runs, and can by itself fail a check.", "The calculation in r²SCAN gave no ordering temperature. The couplings were to be fitted to the energies of collinear orders. 16 runs were made, in cells of up to 28 atoms, of which 11 are left out, for moments that changed their sizes or directions. The k-meshes have 24 to 48 points. That leaves too few to fix the couplings, so there are no values. Spins that turn over or change size with their order don't follow a Heisenberg model.", "The remaining notes are on the crystal's structure and ground state.", "Without a U, the gap in r²SCAN of a compound with moments on an open d shell can be several times too narrow."]}, "run_times": {"this_calculation": ["r²SCAN single point, 3 runs (14 atoms, 48 k-points, spin-polarised): 13 to 28 s each on 4 vCPUs, summing to 64 s.", "r²SCAN single point, 12 runs (28 atoms, 24 k-points, spin-polarised): 9 to 19 s each on 16 vCPUs (AMD EPYC), summing to 2.4 min.", "r²SCAN single point, 9 runs (28 atoms, 24 k-points, spin-polarised): 32 to 65 s each on 16 vCPUs (AMD EPYC), summing to 6.7 min.", "Together these used 2.5 vCPU-hours."]}}